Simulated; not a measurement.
{"formula": "SrMgGe2O6", "space_group": "C2/c", "property": "lattice thermal conductivity", "of": {"temperature_K": 600}, "method": {"name": "the phonons' Boltzmann equation with three-phonon, four-phonon and isotope scattering, and wave-like tunnelling between branches, on forces from r²SCAN", "program": "The DFT code, phono3py 4.13 and FourPhonon 1.3, with our own scripts for the force constants", "known_error": "In our test of r²SCAN near 300 K on 44 crystals that are bonded in three dimensions, it lay typically 13% above single crystals' measured values and 50% above polycrystals', and one in ten was off by a factor of 2."}, "notes": ["The crystal is taken as perfectly ordered, and any mixing of its elements on one kind of site, as in a solid solution, would usually lower the conductivity, and greatly if their masses differ widely.", "The conductivity is a mean over directions, for the perfect lattice as it is at 0 K, whether or not that survives to this temperature.", "The force constants were fitted to the forces in 70 randomly displaced supercells, with Born charges found by perturbation theory with r²SCAN.", "The strongest bonds set the cubic forces' share, which says little of a loosely held atom.", "The carriers' medians are weighted by the heat that each mode carries, and that of the free path needn't be the product of the other two. These medians follow whichever modes still carry the heat, so more scattering can raise them.", "Branches are counted from the lowest at each wavevector.", "The phonons' mesh has 350 wavevectors, and a listed mode's share of the heat is that of all its equivalent wavevectors together. The modes nearest Γ also stand for the longer waves that the mesh misses, so their shares, and those of the lowest frequencies, depend on the mesh.", "Tunnelling between branches is in the conductivity, and is left out of the shares of the heat and of the medians.", "Wavevectors q are in the reciprocal axes of the conventional cell.", "The remaining notes are on the crystal's structure and ground state.", "The gap in r²SCAN is typically 20 to 30% too narrow, by our tests."], "structure": {"cell": {"a": 10.225, "b": 9.265, "c": 5.49, "beta": 105.64}, "sites": [["Sr", "4e", 0, 0.1931, 0.25], ["Mg", "4e", 0, 0.5889, 0.25], ["Ge", "8f", 0.2191, 0.0969, 0.7906], ["O", "8f", 0.1065, 0.4176, 0.1294], ["O", "8f", 0.1426, 0.2599, 0.694], ["O", "8f", 0.1451, 0.0194, 0.0213]], "relaxed_in": "r²SCAN", "starting_structure": "a guess, made by putting other elements into another crystal's structure, and relaxing or resizing it with learned potentials"}, "values": {"conductivity_W_per_m_K": 2.8, "conductivity_by_axis_W_per_m_K": {"a": 2.9, "b": 2.5, "c": 3.1}, "principal_conductivities_W_per_m_K": [2.5, 2.8, 3.1], "isotopically_pure_conductivity_W_per_m_K": 2.8, "conductivity_in_100_nm_grains_W_per_m_K": 2.3, "conductivity_by_axis_within_one_100_nm_grain_W_per_m_K": {"a": 2.3, "b": 2.1, "c": 2.6}, "frequency_below_which_heat_is_carried_in_100_nm_grains_cm-1": {"50%": 72, "90%": 299}, "percent_of_heat_by_the_lowest_three_branches_in_100_nm_grains": 62, "lattice_thermal_diffusivity_mm2_per_s": 0.94, "isochoric_heat_capacity_MJ_per_m3_K": 3.02, "heat_carriers": {"median_free_path_nm": 17, "median_speed_km_per_s": 3.0, "median_lifetime_ps": 4.7, "percent_of_heat_capacity_that_carries_half_the_heat": 0.55}, "frequency_below_which_heat_is_carried_cm-1": {"50%": 61, "90%": 251}, "percent_of_heat_by_frequency_cm-1": {"0 to 50": 37, "50 to 100": 36, "100 to 150": 9, "150 to 200": 4, "200 to 250": 4, "250 to 300": 2, "300 to 350": 2, "350 to 400": 1, "over 400": 5}, "percent_of_heat_by_branch": {"1": 28, "2": 22, "3": 20, "4": 5, "5": 2, "6": 2, "7 to 60": 21}, "modes_that_carry_the_most_heat": [{"branch": 3, "at": "q = (1/5, 0, 0)", "equivalent_wavevectors": 2, "frequency_cm-1": 43, "speed_km_per_s": 6.1, "lifetime_ps": 18, "percent_of_heat": 4.5}, {"branch": 3, "at": "q = (0, 1/5, 0)", "equivalent_wavevectors": 2, "frequency_cm-1": 42, "speed_km_per_s": 5.7, "lifetime_ps": 13, "percent_of_heat": 3.2}, {"branch": 1, "at": "q = (1/5, 1/5, 0)", "equivalent_wavevectors": 4, "frequency_cm-1": 31, "speed_km_per_s": 3.0, "lifetime_ps": 25, "percent_of_heat": 2.8}, {"branch": 3, "at": "q = (0, 0, 1/7)", "equivalent_wavevectors": 2, "frequency_cm-1": 56, "speed_km_per_s": 5.7, "lifetime_ps": 8.9, "percent_of_heat": 2.6}, {"branch": 1, "at": "q = (0, 0, 1/7)", "equivalent_wavevectors": 2, "frequency_cm-1": 31, "speed_km_per_s": 3.3, "lifetime_ps": 24, "percent_of_heat": 2.4}, {"branch": 1, "at": "q = (1/5, 0, 0)", "equivalent_wavevectors": 2, "frequency_cm-1": 22, "speed_km_per_s": 3.3, "lifetime_ps": 33, "percent_of_heat": 2.3}, {"branch": 3, "at": "q = (1/5, 1/5, 0)", "equivalent_wavevectors": 4, "frequency_cm-1": 61, "speed_km_per_s": 5.8, "lifetime_ps": 4.8, "percent_of_heat": 2.0}, {"branch": 1, "at": "q = (1/5, 1/5, −1/7)", "equivalent_wavevectors": 4, "frequency_cm-1": 38, "speed_km_per_s": 2.9, "lifetime_ps": 17, "percent_of_heat": 2.0}], "heat_capacity_weighted_anharmonic_linewidth_percent_of_frequency": 3.7, "cubic_forces_at_classical_thermal_displacements_percent_of_harmonic": 22, "four_phonon_percent_of_heat_carrying_phonons_scattering": 8, "tunnelling_percent_of_conductivity": 22}, "ground_state": {"method": "r²SCAN", "program": "dft", "energy_above_hull_meV_per_atom": 0, "magnetic_order": "none"}, "notes_on_the_results": {"notes": ["The direction of the lowest principal value lies along b.", "The conductivity would be 7% higher without four-phonon scattering, and unchanged in the relaxation-time approximation.", "Our own correction for the longest sound waves, which phono3py's mesh samples poorly, gives 13% of the conductivity.", "The grains' walls are taken to scatter every phonon. The conductivity in grains includes 0.61 W/(m K) of tunnelling, which was calculated again with the walls' scattering added to the modes' widths. The values by axis within one grain include tunnelling.", "Tunnelling isn't calculated again for the mean values without four-phonon scattering and with one isotope of each element, but is held at 0.61 W/(m K).", "By the fitted force constants, the lowest optical mode at Γ is 76 cm⁻¹, with 60% of its kinetic energy on Sr and 30% on Ge; and the lowest mode of the waves that double the cell, at q = (1/2, 1/2, 0), is 60 cm⁻¹, with 39% of its kinetic energy on Ge, 39% on Sr and 18% on O. A mode can be low because its atoms are heavy, so these shares needn't show which atom is held most loosely.", "A separate calculation of its harmonic spectrum, by frozen waves, found no imaginary mode at its own wavevectors."]}, "run_times": {"this_property": ["Drawing of randomly displaced supercells: 2 s on 4 vCPUs (AMD EPYC).", "r²SCAN single point, 70 runs: from 7 s (80 atoms, 4 k-points) to 28 s (100 atoms, 6 k-points) on 16 vCPUs, summing to 15 min.", "r²SCAN single point, 4 runs (60 atoms, 4 k-points): 14 to 16 s each on 4 vCPUs (AMD EPYC), summing to 59 s.", "r²SCAN DFPT permittivity and Born charges with their ground state (20 atoms, 40 k-points, further k-points of its own for the field's response): 22 s on 16 vCPUs (AMD EPYC).", "phono3py and FourPhonon, phonon Boltzmann transport with three-phonon scattering and randomly sampled four-phonon processes, after a fit of force constants to given forces (20 atoms, 350 three-phonon q-points): 5.9 min on 16 vCPUs (AMD EPYC).", "Together these used 5.8 vCPU-hours."]}}